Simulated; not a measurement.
{"formula": "Y6Mg23Pt", "space_group": "Fm-3m", "property": "plasma frequency and Fermi velocity", "method": {"name": "r²SCAN", "program": "The DFT code and BoltzTraP2 26.3.1", "known_error": "In our tests on 28 metals, its plasma frequencies missed the measured ones by 13% in the median and were mostly too high, most of all in the magnets Fe and FeSn, at 1.7 and 2.6 times the measured."}, "notes": ["BoltzTraP2 interpolated the bands from 511 irreducible k-points. The sums over the Fermi surface are at 300 K, without spin–orbit coupling. The plasma frequency is Drude's, unscreened. All electrons are taken to have one mean free path λ, which isn't calculated. Correlations that make electrons heavier are left out."], "values": {"plasma_frequency_eV": 2.29, "rms_fermi_velocity_1e5_m_per_s": 2.42, "resistivity_times_mean_free_path_1e-16_ohm_m2": 25.2}, "structure": {"cell": {"a": 14.318}, "sites": [["Y", "24e", 0.3041, 0, 0], ["Mg", "4a", 0, 0, 0], ["Mg", "24d", 0, 0.25, 0.25], ["Mg", "32f", 0.1206, 0.1206, 0.1206], ["Mg", "32f", 0.3298, 0.3298, 0.3298], ["Pt", "4b", 0.5, 0.5, 0.5]], "relaxed_in": "r²SCAN", "starting_structure": "a guess, made by putting other elements into another crystal's structure, and relaxing or resizing it with learned potentials"}, "ground_state": {"method": "r²SCAN", "program": "dft", "energy_above_hull_meV_per_atom": 0, "magnetic_order": "none"}, "notes_on_the_results": {"notes": ["On their own k-mesh, these sums have 0.83 states per eV and atom at the Fermi level."]}, "run_times": {"this_property": ["r²SCAN single point with band energies, 11 runs (30 atoms, 4×4×4 k-mesh): from 7 s (bands at 10 k-points) to 2.7 min (bands at 511 k-points) on 16 vCPUs, summing to 9.3 min.", "BoltzTraP2, band interpolation and Boltzmann transport, 6 runs (30 atoms): from 3 s (13 bands, 10 irreducible k-points) to 12 s (14 bands, 511 irreducible k-points) on 4 vCPUs (AMD EPYC), summing to 33 s.", "Together these used 2.5 vCPU-hours."]}}